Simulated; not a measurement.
{"title": "Ordered monolayers of R–PO(OH)₂ (R = phenyl) on bare Nb(110)", "method": "Plane-wave PAW DFT in VASP 6.6.1, at 0 K with no vibrations. rev-vdW-DF2 relaxed the structures, and r²SCAN+rVV10, optB88-vdW and BEEF-vdW are single points on those. The three vdW-DFs use VASP's recommended PAW datasets at 500 eV, and r²SCAN+rVV10 harder ones at 600 eV. The single points have real-space projectors, a dipole correction and on a metal a finer mesh of k-points than the relaxations. Smearing is Gaussian, of 0.15 eV on a metal and otherwise 0.03, and energies are extrapolated to none. At each density, rigid molecules with extended chains were packed from random starts, the learned potential PET-MAD-S with D3 relaxed and varied the best of those, and DFT relaxed the lowest few. The free molecule is the lowest of up to four conformers, with its chain extended. A second search on the potential began from the lowest arrangements of the heads and their protons that it had found with ethyl tails. Where a layer seemed to lie too high it had a further start, which was built from a like layer with another tail or on a like face, or came from a longer search on the potential. Further searches started with a ring lying flat on the face, and at each density also with an upright molecule beside it. That one was free to leave the face.", "known_errors": "This kind of calculation missed our marks against measured monolayers, each of which was compared at its measured density, or else at the one with the lowest energy per molecule. For 33 layers the change of work function was off by 0.5 to 0.6 eV (69 to 87%, by the functional), mostly too negative, which is about as poor as guessing one value. Only 8 of those were measured from a clean face, and there rev-vdW-DF2 was off by 0.4 eV (56%). The tilts of 22 were off by 23° (109%), mostly too large. The thicknesses of 13 were off by 18%, and the densities of 18 by 19%, both mostly too small. The energies are unchecked. A second, harder search of 55 random layers found a packing over 0.1 eV lower for 3 of them, by up to 0.3 eV (16%). It moved their changes of work function, which depend strongly on the packing, by about 0.14 eV (12%) on average, and by up to 1.6 eV. Finer k-points moved 16 layers' energies by at most 0.02 eV (0.3% on average). The layer is a perfect crystal with at most three molecules in its cell, on a flat face. So small a cell can space the heads unevenly, which overstates a layer's crowding. A real layer has disordered chains, domains and pinholes, and may rebuild the face, as thiolates do on Cu, Ag and Au by binding adatoms. The search started from the stated form of the head, with acidic protons free to move, so another form may be lower. No barrier to forming the layer, or to its falling apart, was calculated. The energies leave out the entropy that a gas loses on binding, and any solvent, so they don't by themselves say which density forms. ", "face": {"name": "bare Nb(110)", "made": "The slab was cut from the bulk crystal, with 4 atomic layers. The lowest 2 are held at the bulk's places. It keeps the lattice constants of r²SCAN+rVV10, and was relaxed again in each layer's own cell."}, "molecule": {"formula": "C₆H₇O₃P", "smiles": "OP(=O)(O)c1ccccc1", "R": "phenyl"}, "equation": "R–PO(OH)₂ → RPO₃H* + ½ H₂", "notation": "* marks what is on the face, and a negative energy is downhill from the clean face and the gas. A tilt is from the face's normal, and the thickness runs from the clean face's highest atom to each molecule's highest, both other than H, and is averaged over the cell's molecules. The change of work function is that of the vacuum level over the face, against that under the slab.", "layers": [{"molecules_per_nm²": 5.21, "area_per_molecule_Å²": 19.2, "molecules_in_the_cell": 2, "k_points": "5×9", "energy_of_the_equation_per_molecule_eV": {"rev-vdW-DF2": -2.81, "r²SCAN+rVV10": -3.09, "optB88-vdW": -3.07, "BEEF-vdW": -1.99}, "energy_per_area_in_rev-vdW-DF2_eV_per_nm²": -14.6, "change_of_work_function_eV": {"rev-vdW-DF2": -2.65, "r²SCAN+rVV10": -2.88, "optB88-vdW": -2.62, "BEEF-vdW": -2.54}, "work_function_of_the_clean_slab_eV": {"rev-vdW-DF2": 4.69, "r²SCAN+rVV10": 4.67, "optB88-vdW": 4.7, "BEEF-vdW": 4.68}, "tilt_of_each_tail_degrees": [26, 9], "thickness_Å": 7.2, "each_molecule's_bonds_to_the_face_Å": ["O–Nb 2.27, O–Nb 2.29, O–Nb 2.31, O–Nb 2.32", "O–Nb 2.23, O–Nb 2.28"], "packings_relaxed_with_the_potential": 236, "DFT's_other_packings_above_it_eV_per_molecule": [0.04, 0.07], "doubts": ["Some of these results are doubtful; see the notes after them."], "notes_on_the_results": {"doubts": ["Another packing fell 0.71 eV a molecule lower in rev-vdW-DF2, as an acidic H went to a metal atom, or came free, so this layer may not last."]}}, {"molecules_per_nm²": 4.34, "area_per_molecule_Å²": 23.0, "molecules_in_the_cell": 2, "k_points": "5×7", "energy_of_the_equation_per_molecule_eV": {"rev-vdW-DF2": -3.59, "r²SCAN+rVV10": -3.96, "optB88-vdW": -3.66, "BEEF-vdW": -2.78}, "energy_per_area_in_rev-vdW-DF2_eV_per_nm²": -15.6, "change_of_work_function_eV": {"rev-vdW-DF2": -0.07, "r²SCAN+rVV10": -0.2, "optB88-vdW": -0.01, "BEEF-vdW": 0.07}, "work_function_of_the_clean_slab_eV": {"rev-vdW-DF2": 4.7, "r²SCAN+rVV10": 4.67, "optB88-vdW": 4.7, "BEEF-vdW": 4.68}, "tilt_of_each_tail_degrees": [87, 69], "thickness_Å": 5.5, "each_molecule's_bonds_to_the_face_Å": ["C–Nb 2.22, O–Nb 2.23, O–Nb 2.26, C–Nb 2.28, O–Nb 2.28, O–Nb 2.30, O–Nb 2.31, C–Nb 2.37, C–Nb 2.38, O–Nb 2.47, C–Nb 2.48, C–Nb 2.50, C–Nb 2.52, C–Nb 2.53, C–Nb 2.57, C–Nb 2.63, C–Nb 2.83", "none"], "packings_relaxed_with_the_potential": 238, "DFT's_other_packings_above_it_eV_per_molecule": [0.1, 0.31], "doubts": ["Some of these results are doubtful; see the notes after them."], "notes_on_the_results": {"doubts": ["Not every molecule has a bond to the face, going by distances.", "A ring has leant over, and binds the metal through its own carbons, so its values are unlike an upright layer's, which in BEEF-vdW is often the lower.", "A proton has passed between the cell's heads, which hold 0 and 2 acidic H, so the equation gives only their average form."]}}, {"molecules_per_nm²": 3.72, "area_per_molecule_Å²": 26.9, "molecules_in_the_cell": 2, "k_points": "4×8", "energy_of_the_equation_per_molecule_eV": {"rev-vdW-DF2": -3.72, "r²SCAN+rVV10": -4.12, "optB88-vdW": -3.77, "BEEF-vdW": -2.77}, "energy_per_area_in_rev-vdW-DF2_eV_per_nm²": -13.9, "change_of_work_function_eV": {"rev-vdW-DF2": -1.19, "r²SCAN+rVV10": -1.35, "optB88-vdW": -1.15, "BEEF-vdW": -1.06}, "work_function_of_the_clean_slab_eV": {"rev-vdW-DF2": 4.68, "r²SCAN+rVV10": 4.67, "optB88-vdW": 4.7, "BEEF-vdW": 4.67}, "tilt_of_each_tail_degrees": [82, 57], "thickness_Å": 5.3, "each_molecule's_bonds_to_the_face_Å": ["O–Nb 2.18, C–Nb 2.19, C–Nb 2.20, O–Nb 2.23, O–Nb 2.33, C–Nb 2.34, O–Nb 2.37, C–Nb 2.41, O–Nb 2.41, C–Nb 2.44, C–Nb 2.46, C–Nb 2.46, C–Nb 2.50, C–Nb 2.51, C–Nb 2.59, C–Nb 2.76", "O–Nb 2.19"], "packings_relaxed_with_the_potential": 237, "DFT's_other_packings_above_it_eV_per_molecule": [0.55], "doubts": ["Some of these results are doubtful; see the notes after them."], "notes_on_the_results": {"doubts": ["A ring has leant over, and binds the metal through its own carbons, so its values are unlike an upright layer's, which in BEEF-vdW is often the lower.", "A proton has passed between the cell's heads, which hold 0 and 2 acidic H, so the equation gives only their average form."]}}], "between_the_densities": {"molecules_per_nm²_with_the_lowest_energy_per_molecule": {"rev-vdW-DF2": 3.72, "r²SCAN+rVV10": 3.72, "optB88-vdW": 3.72, "BEEF-vdW": 4.34}, "one_density_is_within_0.05_eV_of_the_lowest_in_every_method": true, "energy_of_each_added_molecule_eV": {"from 3.72 to 4.34 per nm²": {"rev-vdW-DF2": -2.8, "r²SCAN+rVV10": -3.0, "optB88-vdW": -3.0, "BEEF-vdW": -2.9}, "from 4.34 to 5.21 per nm²": {"rev-vdW-DF2": 1.1, "r²SCAN+rVV10": 1.3, "optB88-vdW": -0.2, "BEEF-vdW": 2.0}}, "note": "An added molecule's energy is a small difference between two layers, which magnifies their errors several times."}, "structure_of_one_layer": {"molecules_per_nm²": 3.72, "cell_Å": [[-9.509, 2.69, 0.0], [-0.951, -5.379, 0.0], [0.0, 0.0, 36.0]], "atoms_Å": ["Nb -6.66 -1.34 1.00 held", "Nb -5.71 0.00 3.33 held", "Nb -4.81 1.34 5.59", "Nb -4.71 -2.76 7.81", "Nb -7.61 1.34 1.00 held", "Nb -7.61 -2.69 3.33 held", "Nb -6.71 -1.33 5.63", "Nb -5.79 -0.09 7.98", "Nb -3.80 -1.34 1.00 held", "Nb -2.85 0.00 3.33 held", "Nb -2.80 -4.05 5.65", "Nb -1.83 -2.61 7.96", "Nb -4.75 1.34 1.00 held", "Nb -4.75 -2.69 3.33 held", "Nb -3.81 -1.35 5.58", "Nb -3.04 -0.01 7.87", "Nb -0.95 -1.34 1.00 held", "Nb 0.00 0.00 3.33 held", "Nb -9.48 -1.33 5.71", "Nb -8.57 0.05 8.21", "Nb -2.85 -4.03 1.00 held", "Nb -1.90 -2.69 3.33 held", "Nb -0.90 -1.36 5.68", "Nb -0.90 -5.39 8.00", "Nb -9.51 -1.34 1.00 held", "Nb -8.56 0.00 3.33 held", "Nb -7.62 1.35 5.71", "Nb -7.54 -2.81 8.15", "O -1.66 -0.73 9.47", "P -1.72 0.63 10.32", "O -0.56 1.47 9.69", "O -1.43 0.35 11.79", "C -3.27 1.37 9.86", "C -4.43 0.47 9.88", "C -5.80 1.08 10.00", "C -5.97 2.49 10.25", "C -4.83 3.32 9.91", "C -3.45 2.81 9.98", "H 0.07 0.82 12.03", "H -4.29 -0.36 10.58", "H -6.53 0.49 10.56", "H -6.77 2.83 10.91", "H -4.96 4.32 10.28", "H -2.67 3.39 10.47", "O 0.84 -2.56 10.39", "P 0.46 -2.83 11.84", "O 0.11 -4.33 12.12", "O -0.80 -2.05 12.35", "C 1.84 -2.48 12.93", "C 1.83 -1.36 13.76", "C 2.95 -1.03 14.52", "C 4.09 -1.82 14.47", "C 4.10 -2.98 13.68", "C 2.98 -3.32 12.93", "H -1.03 -1.09 12.08", "H 0.94 -0.73 13.81", "H 2.93 -0.14 15.15", "H 4.98 -1.55 15.05", "H 4.98 -3.63 13.66", "H 2.99 -4.24 12.34"]}, "run_times": ["rev-vdW-DF2 relaxation of a molecule in VASP, with the learned potential PET-MAD-S choosing the steps, 2 runs (17 atoms): 363 to 450 s each on 32 vCPUs (AMD EPYC, Intel Xeon).", "single points of a molecule in VASP, in rev-vdW-DF2, optB88-vdW, BEEF-vdW (17 atoms): 207 s on 32 vCPUs (Intel Xeon).", "single points of a molecule in VASP, in r²SCAN+rVV10 (17 atoms): 248 s on 32 vCPUs (AMD EPYC).", "rev-vdW-DF2 relaxation of a molecule in VASP, with the learned potential PET-MAD-S choosing the steps (2 atoms): 160 s on 8 vCPUs (AMD EPYC).", "single points of a molecule in VASP, in rev-vdW-DF2, optB88-vdW, BEEF-vdW (2 atoms): 206 s on 8 vCPUs (AMD EPYC).", "single points of a molecule in VASP, in r²SCAN+rVV10 (2 atoms): 183 s on 8 vCPUs (AMD EPYC).", "search over packings with the learned potential PET-MAD-S and D3, 24 runs (44 to 60 atoms): 209 to 804 s each on 32 vCPUs (AMD EPYC, Intel Xeon).", "rev-vdW-DF2 relaxation in VASP, with the learned potential PET-MAD-S choosing the steps, 20 runs (52 to 60 atoms): 682 to 4,892 s each on 32 vCPUs (AMD EPYC, Intel Xeon).", "rev-vdW-DF2 relaxation in VASP, with the learned potential PET-MAD-S choosing the steps, 10 runs (20 to 28 atoms): 1,064 to 4,204 s each on 16 vCPUs (AMD EPYC, Intel Xeon).", "single points in VASP, in rev-vdW-DF2, optB88-vdW, BEEF-vdW, 5 runs (52 to 60 atoms): 1,809 to 2,526 s each on 32 vCPUs (AMD EPYC, Intel Xeon).", "single points in VASP, in rev-vdW-DF2, optB88-vdW, BEEF-vdW, 5 runs (20 to 28 atoms): 2,038 to 5,253 s each on 16 vCPUs (AMD EPYC).", "single points in VASP, in r²SCAN+rVV10, 6 runs (20 to 60 atoms): 1,937 to 4,629 s each on 32 vCPUs (AMD EPYC, Intel Xeon).", "single points in VASP, in rev-vdW-DF2, with spin, 3 runs (52 to 60 atoms): 861 to 1,184 s each on 32 vCPUs (AMD EPYC)."]}